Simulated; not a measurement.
{"material": "Cmcm ZrSi(010) on Pnma CaZrO₃(100)", "family": "metals on semiconductors and insulators", "design": {"substrate": "CaZrO3", "film": "ZrSi", "fit": 1}, "method": "One abrupt interface between two stoichiometric slabs in vacuum, at 0 K, with the film strained to the substrate. Indices are on the axes of each space group's standard setting. Each crystal was relaxed beforehand in r²SCAN+rVV10 in VASP. The learned potential PET-MAD ranked its faces and endings, and with D3 chose the arrangement, and but for magnetic metals and some other magnets set the film's thinning and inner displacements and each slab's far face, which DFT holds as they are. r²SCAN+rVV10 in our DFT code (PAW, 480 eV, dipole correction) relaxed up to 6 Å on each side of the interface, and the same atoms of each slab alone, for up to three pairs of endings. The values are those of the pair with the highest work of separation less the cost of its two cuts, which is the potential's less what the bare slabs gain in DFT. Band edges are those of the unstrained bulk crystals in HSE06, plus any spin–orbit shift from r²SCAN in VASP, lined up by the atoms' potentials in each slab's middle, and followed to the interface along any field there.", "check_against_measurements": {"summary": "The barriers were compared with published measurements on 249 pairs, whatever face was measured and with a pair's two barriers related by its measured gap, and were 0.45 eV off for electrons and 0.53 for holes (root mean square), with the largest misses on wide gaps. Their differences between two substrates under one metal beat predicting none, though for electrons only narrowly without the gaps of over 5 eV, but those between two metals on one substrate didn't: they were 0.44 eV off against 0.38, though 70% of those measured at 0.2 eV or more had the right sign. The works were compared with those of 62 pairs, mostly from liquid drops on ceramics or glass and then raised by 28% (the median by which the solid metals' calculated surface energies exceed their liquids' measured surface tensions), and were 0.76 J/m² too high on average, most of all on nitrides, SiC and diamond, and their differences were worse than predicting none (1.04 against 0.54 J/m²). The dipole is unchecked. Where two metals' barriers were calculated to differ by 0.65 eV or more, the measured difference was typically a third of that, so a ranking of metals is the calculation's, and may not hold in real contacts. The 25 electron barriers that were calculated at 0.6 eV or less, with 1.5 eV or more for holes, were 0.5 eV too low on average. About a fifth of the library was added after this comparison: most of its magnets, ordered alloys and semimetals, every crystal of over 24 atoms, and those with Pr, Nd or a noble gas. Eleven electron barriers with those metals, seven of them Cr's, were then 0.77 eV off, or 0.43 without Cr on BN, which was 2.2 eV too low. Three more were stopped unfinished.", "properties": {"electron barrier": {"bar": "missed, with an error in a change of substrate of 0.63 eV, against a bar of 0.40 and 1.31 for predicting no change", "least_change_taken_as_resolved": "0.65 eV"}, "hole barrier": {"bar": "missed, with an error in a change of substrate of 0.80 eV, against a bar of 0.40 and 1.71 for predicting no change", "least_change_taken_as_resolved": "0.8 eV"}}, "failed": {"a barrier's change between two metals on one substrate": "an error of 0.44 eV, against a bar of 0.40 and 0.38 for predicting no change", "work of separation": "an error in a change of 1.04 J/m², against a bar of 0.45 and 0.54 for predicting no change"}}, "known_limit": "Against measurements of liquid metals on crystals with a gap, this method's works of separation did worse than predicting no change. They are those of ideal, clean faces, and can be many times the measured ones, above all on diamond, SiC and nitrides.", "warnings": ["Nothing tests how far the two crystals would react in time, or whether this interface could be grown. Other faces, endings or oxygen contents can give very different values."], "substrate": {"formula": "CaZrO3", "space_group": "Pnma", "lattice_lengths_A": [5.766, 7.999, 5.572], "face": "(100)", "cells_in_the_ending": 1, "outer_planes_before_relaxing": "O₂, CaO at 0.9 Å, Zr₂O at 1.2 Å, Ca at 1.5 Å", "on_the_relaxed_bare_face": "each element's outermost atom lies at a depth of 0.0 Å for O, 0.7 Å for Ca and 0.9 Å for Zr", "hse06_gap_eV": 5.63, "r2scan_rvv10_gap_without_spin_orbit_coupling_eV": 4.57, "spin_orbit_coupling_included": true, "bare_ionisation_energy_eV": 7.5, "bare_electron_affinity_eV": 1.87}, "film": {"formula": "ZrSi", "space_group": "Cmcm", "lattice_lengths_A": [3.763, 9.933, 3.751], "face": "(010)", "cells_in_the_ending": 1, "outer_planes_before_relaxing": "Si, Zr at 0.7 Å, Zr at 2.7 Å", "on_the_relaxed_bare_face": "each element's outermost atom lies at a depth of 0.0 Å for Si and 0.5 Å for Zr", "note": "The lattice lengths are the unstrained crystal's, and the bare levels the strained film's.", "bare_work_function_eV": 4.57}, "fit": "6 cells of ZrSi(010) on 2 of CaZrO₃(100), with [101] along [001], in 89.1 Å² and 212 atoms; the film is strained by +4.9% and +0.4% in the plane and −0.9% along its normal", "values": {"electron_barrier_eV": 1.25, "hole_barrier_eV": 4.39, "work_of_separation_J_per_m2": 1.33, "shortest_distance_across_A": 1.78, "interface_dipole_eV": 1.45}, "standard_errors": {}, "definitions": {"electron_barrier_eV": "The substrate's conduction edge less the Fermi level.", "hole_barrier_eV": "The Fermi level less the substrate's valence edge.", "work_of_separation_J_per_m2": "The energy to part the interface into two relaxed slabs, with the film still strained.", "shortest_distance_across_A": "The shortest distance between an atom of the substrate and one of the film.", "interface_dipole_eV": "How far joining raises the film's levels against the substrate's, from where a common vacuum level puts them."}, "search": ["the learned potential PET-MAD, with D3's dispersion, relaxed 32 placings, and has a work of separation of 1.46 J/m² for this one", "CaZrO₃ ends, before relaxing and in one cell of its face, in O₂, CaO at 0.9 Å, Zr₂O at 1.2 Å, Ca at 1.5 Å", "ZrSi ends, before relaxing and in one cell of its face, in Si, Zr at 0.7 Å, Zr at 2.7 Å"], "other_endings": [], "bonding": "shortest distance across 1.78 Å (Si–O, the film's atom first); contacts within 1.17 times their covalent radii and 0.7 Å of both atoms' shortest: Si–O 3.4 per nm² at 1.78–1.80 Å, Zr–O 5.6 per nm² at 2.10–2.70 Å, Si–Zr 3.4 per nm² at 2.77–3.21 Å, Si–Ca 2.2 per nm² at 3.20–3.26 Å, Zr–Zr 2.2 per nm² at 3.45–3.53 Å", "structure": {"cell_A": [[5.572, 0.0, 0.0], [0.0, 15.997, 0.0], [0.0, 0.0, 48.0]], "symbols": "O O Ca O Zr Zr O Ca O O O O Ca O Zr Zr O Ca O O O O Ca O Zr Zr O Ca O O O O Ca O Zr Zr O Ca O O O O Ca O Zr Zr O Ca O O O O Ca O Zr Zr O Ca O O O O Ca O Zr Zr O Ca O O O O Ca O Zr Zr O Ca O O O O Ca O Zr Zr O Ca O O O O Ca O Zr Zr O Ca O O O O Ca O Zr Zr O Ca O O O O Ca O Zr Zr O Ca O O O O Ca O Zr Zr O Ca O O O O Ca O Zr Zr O Ca O O Si Zr Zr Si Si Zr Zr Si Si Zr Zr Si Si Zr Zr Si Si Zr Zr Si Si Zr Zr Si Si Zr Zr Si Si Zr Zr Si Si Zr Zr Si Si Zr Zr Si Si Zr Zr Si Si Zr Zr Si Si Zr Zr Si Si Zr Zr Si Si Zr Zr Si Si Zr Zr Si Si Zr Zr Si Si Zr Zr Si", "substrate_atoms": 140, "positions_from_the_learned_potential_A": [[3.7, 3.87, 7.18], [3.7, 0.14, 7.19], [2.91, 6.0, 7.86], [0.54, 2.0, 7.68], [5.4, 0.1, 8.1], [5.4, 3.9, 8.09], [5.25, 6.0, 8.14], [2.72, 2.01, 8.14], [1.7, 4.42, 9.16], [1.7, 7.57, 9.17], [4.57, 3.58, 9.86], [4.57, 0.41, 9.86], [0.1, 6.0, 10.58], [2.19, 2.0, 10.63], [2.75, 0.0, 10.88], [2.75, 4.0, 10.88], [3.39, 6.0, 11.07], [5.5, 2.0, 11.27], [1.12, 4.47, 12.07], [1.12, 7.53, 12.07], [3.88, 3.55, 12.64], [3.88, 0.45, 12.64], [2.71, 6.0, 13.48], [0.6, 2.0, 13.55], [0.0, 0.0, 13.79], [0.0, 4.0, 13.79], [4.97, 6.0, 14.03], [2.86, 2.0, 14.09], [1.69, 4.45, 14.94], [1.69, 7.54, 14.94], [4.48, 3.55, 15.52], [4.48, 0.45, 15.52], [0.08, 6.0, 16.37], [2.19, 2.0, 16.43], [2.79, 0.0, 16.67], [2.79, 4.0, 16.67], [3.38, 6.0, 16.91], [5.5, 2.0, 16.97], [1.1, 4.45, 17.82], [1.1, 7.54, 17.82], [3.88, 3.55, 18.4], [3.88, 0.45, 18.4], [2.71, 6.0, 19.25], [0.6, 2.0, 19.31], [0.0, 0.0, 19.55], [0.0, 4.0, 19.55], [4.97, 6.0, 19.79], [2.86, 2.0, 19.85], [1.69, 4.45, 20.7], [1.69, 7.54, 20.7], [4.49, 3.53, 21.29], [4.46, 0.44, 21.27], [0.07, 6.0, 22.28], [2.21, 1.99, 22.23], [2.77, 15.97, 22.4], [2.79, 4.01, 22.39], [3.35, 6.01, 22.59], [5.5, 1.98, 22.68], [1.19, 4.4, 23.62], [1.18, 7.67, 23.6], [3.86, 3.64, 24.19], [3.88, 0.38, 24.13], [2.77, 5.91, 24.94], [0.44, 2.05, 24.89], [5.55, 0.0, 25.32], [5.53, 4.04, 25.33], [5.09, 6.0, 24.87], [2.69, 1.98, 25.29], [1.81, 4.3, 26.44], [1.84, 7.49, 26.38], [3.7, 11.87, 7.18], [3.7, 8.13, 7.19], [2.91, 14.0, 7.86], [0.54, 10.0, 7.68], [5.4, 8.1, 8.1], [5.4, 11.9, 8.09], [5.25, 14.0, 8.14], [2.72, 10.0, 8.14], [1.7, 12.42, 9.16], [1.7, 15.57, 9.17], [4.57, 11.58, 9.86], [4.57, 8.41, 9.86], [0.1, 14.0, 10.58], [2.19, 10.0, 10.63], [2.75, 8.0, 10.88], [2.75, 12.0, 10.88], [3.39, 14.0, 11.07], [5.5, 10.0, 11.27], [1.12, 12.46, 12.07], [1.12, 15.53, 12.07], [3.88, 11.54, 12.64], [3.88, 8.45, 12.64], [2.71, 14.0, 13.48], [0.6, 10.0, 13.55], [0.0, 8.0, 13.79], [0.0, 12.0, 13.79], [4.97, 14.0, 14.03], [2.86, 10.0, 14.09], [1.69, 12.45, 14.94], [1.69, 15.54, 14.94], [4.48, 11.54, 15.52], [4.48, 8.45, 15.52], [0.08, 14.0, 16.37], [2.19, 10.0, 16.43], [2.79, 8.0, 16.67], [2.79, 12.0, 16.67], [3.38, 14.0, 16.91], [5.5, 10.0, 16.97], [1.1, 12.45, 17.82], [1.1, 15.54, 17.82], [3.88, 11.54, 18.4], [3.88, 8.45, 18.4], [2.71, 14.0, 19.25], [0.6, 10.0, 19.31], [0.0, 8.0, 19.55], [0.0, 12.0, 19.55], [4.97, 14.0, 19.79], [2.86, 10.0, 19.85], [1.69, 12.45, 20.7], [1.69, 15.54, 20.7], [4.5, 11.59, 21.34], [4.49, 8.49, 21.28], [0.06, 13.98, 22.12], [2.23, 10.03, 22.23], [2.8, 7.99, 22.39], [2.78, 12.03, 22.43], [3.4, 14.0, 22.67], [5.53, 9.96, 22.71], [1.1, 12.5, 23.66], [1.07, 15.51, 23.57], [3.83, 11.66, 24.24], [3.94, 8.44, 24.15], [2.72, 14.09, 24.98], [0.54, 10.02, 24.96], [5.55, 7.9, 25.33], [5.53, 11.99, 25.34], [4.93, 14.0, 25.76], [2.76, 9.95, 25.34], [1.67, 12.51, 26.53], [1.83, 15.99, 26.11], [1.65, 0.46, 40.82], [4.43, 0.46, 40.34], [1.65, 0.47, 38.14], [4.44, 0.47, 37.57], [3.04, 15.13, 36.02], [3.04, 1.8, 35.37], [3.04, 15.13, 33.28], [3.04, 1.8, 32.63], [1.67, 0.47, 31.06], [4.45, 0.47, 30.48], [1.72, 0.4, 28.18], [4.51, 0.6, 27.83], [1.65, 5.8, 40.82], [4.43, 5.8, 40.34], [1.65, 5.8, 38.14], [4.44, 5.8, 37.57], [3.04, 4.47, 36.02], [3.04, 7.13, 35.37], [3.04, 4.47, 33.28], [3.04, 7.13, 32.63], [1.63, 5.8, 31.08], [4.41, 5.8, 30.48], [1.63, 5.82, 28.28], [4.47, 5.84, 27.72], [4.43, 3.13, 40.82], [1.65, 3.13, 40.34], [4.44, 3.13, 38.14], [1.65, 3.13, 37.57], [0.26, 1.8, 36.02], [0.26, 4.47, 35.37], [0.26, 1.8, 33.28], [0.26, 4.47, 32.63], [4.44, 3.14, 31.12], [1.65, 3.16, 30.48], [4.33, 3.2, 28.46], [1.41, 3.15, 27.78], [1.65, 11.13, 40.82], [4.43, 11.13, 40.34], [1.65, 11.13, 38.14], [4.44, 11.13, 37.57], [3.04, 9.8, 36.02], [3.04, 12.47, 35.37], [3.04, 9.8, 33.28], [3.04, 12.47, 32.63], [1.66, 11.11, 31.12], [4.45, 11.13, 30.49], [1.59, 11.08, 28.4], [4.4, 11.14, 27.79], [4.43, 8.46, 40.82], [1.65, 8.46, 40.34], [4.44, 8.47, 38.14], [1.65, 8.47, 37.57], [0.26, 7.13, 36.02], [0.26, 9.8, 35.37], [0.26, 7.13, 33.28], [0.26, 9.8, 32.63], [4.43, 8.46, 31.12], [1.64, 8.44, 30.49], [4.33, 8.49, 28.45], [1.42, 8.5, 27.79], [4.43, 13.79, 40.82], [1.65, 13.79, 40.34], [4.44, 13.8, 38.14], [1.65, 13.8, 37.57], [0.26, 12.47, 36.02], [0.26, 15.13, 35.37], [0.26, 12.47, 33.28], [0.26, 15.13, 32.63], [4.44, 13.8, 31.04], [1.65, 13.77, 30.48], [4.62, 13.9, 28.17], [1.98, 13.64, 27.86]], "relaxed_positions_A": [[3.7, 3.87, 7.18], [3.7, 0.14, 7.19], [2.91, 6.0, 7.86], [0.54, 2.0, 7.68], [5.4, 0.1, 8.1], [5.4, 3.9, 8.09], [5.25, 6.0, 8.14], [2.72, 2.01, 8.14], [1.7, 4.42, 9.16], [1.7, 7.57, 9.17], [4.57, 3.58, 9.86], [4.57, 0.41, 9.86], [0.1, 6.0, 10.58], [2.19, 2.0, 10.63], [2.75, 0.0, 10.88], [2.75, 4.0, 10.88], [3.39, 6.0, 11.07], [5.5, 2.0, 11.27], [1.12, 4.47, 12.07], [1.12, 7.53, 12.07], [3.88, 3.55, 12.64], [3.88, 0.45, 12.64], [2.71, 6.0, 13.48], [0.6, 2.0, 13.55], [0.0, 0.0, 13.79], [0.0, 4.0, 13.79], [4.97, 6.0, 14.03], [2.86, 2.0, 14.09], [1.69, 4.45, 14.94], [1.69, 7.54, 14.94], [4.48, 3.55, 15.52], [4.48, 0.45, 15.52], [0.08, 6.0, 16.37], [2.19, 2.0, 16.43], [2.79, 0.0, 16.67], [2.79, 4.0, 16.67], [3.38, 6.0, 16.91], [5.5, 2.0, 16.97], [1.1, 4.45, 17.82], [1.1, 7.54, 17.82], [3.88, 3.55, 18.4], [3.88, 0.45, 18.4], [2.71, 6.0, 19.25], [0.6, 2.0, 19.31], [0.0, 0.0, 19.55], [0.0, 4.0, 19.55], [4.97, 6.0, 19.79], [2.86, 2.0, 19.85], [1.69, 4.45, 20.7], [1.69, 7.54, 20.7], [4.48, 3.52, 21.28], [4.45, 0.46, 21.25], [0.07, 6.02, 22.3], [2.21, 1.99, 22.25], [2.77, 15.98, 22.41], [2.8, 4.01, 22.39], [3.35, 6.01, 22.59], [5.5, 1.96, 22.68], [1.18, 4.4, 23.62], [1.16, 7.67, 23.6], [3.84, 3.65, 24.19], [3.88, 0.38, 24.13], [2.8, 5.91, 24.96], [0.39, 2.06, 24.91], [5.54, 0.0, 25.34], [5.55, 4.06, 25.29], [5.09, 6.01, 24.87], [2.65, 1.98, 25.24], [1.79, 4.23, 26.43], [1.73, 7.31, 26.44], [3.7, 11.87, 7.18], [3.7, 8.13, 7.19], [2.91, 14.0, 7.86], [0.54, 10.0, 7.68], [5.4, 8.1, 8.1], [5.4, 11.9, 8.09], [5.25, 14.0, 8.14], [2.72, 10.0, 8.14], [1.7, 12.42, 9.16], [1.7, 15.57, 9.17], [4.57, 11.58, 9.86], [4.57, 8.41, 9.86], [0.1, 14.0, 10.58], [2.19, 10.0, 10.63], [2.75, 8.0, 10.88], [2.75, 12.0, 10.88], [3.39, 14.0, 11.07], [5.5, 10.0, 11.27], [1.12, 12.46, 12.07], [1.12, 15.53, 12.07], [3.88, 11.54, 12.64], [3.88, 8.45, 12.64], [2.71, 14.0, 13.48], [0.6, 10.0, 13.55], [0.0, 8.0, 13.79], [0.0, 12.0, 13.79], [4.97, 14.0, 14.03], [2.86, 10.0, 14.09], [1.69, 12.45, 14.94], [1.69, 15.54, 14.94], [4.48, 11.54, 15.52], [4.48, 8.45, 15.52], [0.08, 14.0, 16.37], [2.19, 10.0, 16.43], [2.79, 8.0, 16.67], [2.79, 12.0, 16.67], [3.38, 14.0, 16.91], [5.5, 10.0, 16.97], [1.1, 12.45, 17.82], [1.1, 15.54, 17.82], [3.88, 11.54, 18.4], [3.88, 8.45, 18.4], [2.71, 14.0, 19.25], [0.6, 10.0, 19.31], [0.0, 8.0, 19.55], [0.0, 12.0, 19.55], [4.97, 14.0, 19.79], [2.86, 10.0, 19.85], [1.69, 12.45, 20.7], [1.69, 15.54, 20.7], [4.49, 11.57, 21.3], [4.49, 8.49, 21.29], [0.07, 13.97, 22.14], [2.23, 10.03, 22.23], [2.81, 8.0, 22.41], [2.79, 12.03, 22.43], [3.4, 14.0, 22.65], [5.53, 10.01, 22.73], [1.13, 12.47, 23.65], [1.07, 15.53, 23.55], [3.91, 11.63, 24.17], [3.88, 8.43, 24.21], [2.73, 14.13, 25.0], [0.55, 9.99, 24.97], [5.58, 7.94, 25.31], [5.56, 12.01, 25.37], [4.96, 13.98, 25.66], [2.76, 10.06, 25.34], [1.76, 12.47, 26.46], [1.83, 16.02, 26.09], [1.7, 0.39, 40.89], [4.49, 0.39, 40.42], [1.71, 0.39, 38.22], [4.49, 0.4, 37.65], [3.1, 15.06, 36.09], [3.1, 1.73, 35.44], [3.1, 15.06, 33.35], [3.1, 1.73, 32.71], [1.72, 0.4, 31.09], [4.51, 0.4, 30.54], [1.81, 0.33, 28.17], [4.58, 0.5, 27.89], [1.7, 5.72, 40.89], [4.49, 5.72, 40.42], [1.71, 5.73, 38.22], [4.49, 5.73, 37.65], [3.1, 4.39, 36.09], [3.1, 7.06, 35.44], [3.1, 4.39, 33.35], [3.1, 7.06, 32.71], [1.7, 5.73, 31.12], [4.48, 5.74, 30.55], [1.68, 5.76, 28.28], [4.46, 5.79, 27.77], [4.49, 3.06, 40.89], [1.7, 3.06, 40.42], [4.49, 3.06, 38.22], [1.7, 3.06, 37.65], [0.31, 1.73, 36.09], [0.31, 4.39, 35.44], [0.31, 1.73, 33.35], [0.31, 4.39, 32.71], [4.5, 3.07, 31.18], [1.71, 3.1, 30.53], [4.45, 3.12, 28.52], [1.59, 3.1, 27.82], [1.7, 11.05, 40.89], [4.49, 11.05, 40.42], [1.71, 11.06, 38.22], [4.49, 11.06, 37.65], [3.1, 9.73, 36.09], [3.1, 12.39, 35.44], [3.1, 9.73, 33.35], [3.1, 12.39, 32.71], [1.7, 11.04, 31.16], [4.49, 11.05, 30.56], [1.69, 11.03, 28.46], [4.48, 11.1, 27.83], [4.49, 8.39, 40.89], [1.7, 8.39, 40.42], [4.49, 8.39, 38.22], [1.7, 8.39, 37.65], [0.31, 7.06, 36.09], [0.31, 9.73, 35.44], [0.31, 7.06, 33.35], [0.31, 9.73, 32.71], [4.48, 8.39, 31.19], [1.69, 8.37, 30.52], [4.43, 8.45, 28.53], [1.62, 8.44, 27.8], [4.49, 13.72, 40.89], [1.7, 13.72, 40.42], [4.49, 13.72, 38.22], [1.7, 13.73, 37.65], [0.31, 12.39, 36.09], [0.31, 15.06, 35.44], [0.31, 12.39, 33.35], [0.31, 15.06, 32.71], [4.49, 13.73, 31.12], [1.69, 13.7, 30.51], [4.62, 13.82, 28.33], [1.93, 13.58, 27.85]], "largest_force_eV_per_A": 0.059}, "run_times": ["structure search with the learned potential PET-MAD and D3 (212 atoms): 518 s on 16 vCPUs (AMD EPYC).", "r²SCAN+rVV10 potentials and edges of a bulk crystal in our DFT code (20 atoms): 6 s on 16 vCPUs (AMD EPYC).", "HSE06 band edges of a bulk crystal in our DFT code (20 atoms): 22 s on 60 vCPUs (AMD EPYC).", "r²SCAN+rVV10 relaxation of a slab in our DFT code, 3 runs (72 to 212 atoms): 51 to 1,605 s each on 16 vCPUs (AMD EPYC).", "r²SCAN+rVV10 single point of a slab in our DFT code (212 atoms): 320 s on 60 vCPUs (Intel Xeon).", "r²SCAN+rVV10 single point of a slab in our DFT code, 2 runs (72 to 140 atoms): 60 to 86 s each on 16 vCPUs (AMD EPYC, Intel Xeon)."]}